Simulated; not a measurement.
{"film": "amorphous In–Ga–Zn oxide (In:Ga:Zn = 4:2:3)", "defect": "one H in an oxygen vacancy", "series": "Single H atoms in oxygen vacancies in amorphous In–Ga–Zn oxide (In:Ga:Zn = 4:2:3), from site to site", "method": "Plane-wave PAW DFT in our DFT code, at the one k-point (¼, ¼, ¼) and at the film's own fixed lattice. r²SCAN found the structures, with the middle of a smooth cutoff at 330 eV in the searches and then at 540 eV. HSE06, DD-PBE0 and HISS are single points at those structures, at 510 eV. DD-PBE0 has 1/ε∞ = 0.267 of exact exchange, by the film's calculated ε∞, and HISS is a double range-separated hybrid. An even number of electrons was relaxed without spin, and then tested for a lower magnetic state in r²SCAN, but in the hybrids only at saddles with a narrow gap. \"HSE06, relaxed\" is no single point, but has each structure converged again in HSE06. At each charge DFT relaxed starting structures about the site, and for a full shell that stayed there a learned potential proposed more. The lowest form at the site was taken, which needn't be the lowest in the cell. Where hops were searched, it then settled, step by step, into any lower minimum that it reaches with its electrons kept, either over less than 0.2 eV or, if that minimum is no hop away, by a way no higher than its lowest hop. Values are for the settled form unless they say otherwise. Only forms with the H on metal were searched, and a hydroxyl beside trapped electrons may lie lower. Further electrons count as the defect's if a metal within 4.2 Å of the H has a good share of them, so their trap may be a new bond beside it. Some starts at −1 moved metals or an O by 1 to 3 Å to make room for one, and how fast such a form arises is unknown. The learned potential followed up only the first round of those starts, and only where that gave a new or lower form. A hop moves an O or H by over 1.5 Å to another site, or changes what an H is bonded to. It keeps any trapped electrons at every minimum and saddle on its way, and in r²SCAN has a barrier back of at least 0.15 eV. Its barrier is r²SCAN's highest saddle over the start, with no zero-point energy or correction for images. Where it has several, those within 0.1 eV of that one were tested too, and some lower ones, as where its prefactor is large. Its rate adds the waiting time over any of them that lengthens the wait by a quarter or more in some method. An untested one may still be the slowest. A rate is along that one way, and counts no time in any minimum but the start. A hop's end may fall further. A single hop may be undone, so these aren't the activation energies of diffusion. Climbing-image nudged elastic bands (NEBs) ran towards the likeliest neighbouring minima. A saddle was sought at each hump, and any that converged was relaxed down both sides, until saddles, or NEBs with no hump, joined the two ends, or a few rounds had run. The lowest hops found are given, with each sort of end in turn. Rates are from harmonic transition-state theory with quantum modes and no thermal expansion, times Skodje and Truhlar's tunnelling factor for a parabolic barrier. A prefactor is one saddle's rate divided by exp(−barrier/kT), so it includes the zero-point energy, which the barrier leaves out. Every method's rate has r²SCAN's prefactor, in which any other mode within 15 cm⁻¹ of zero counts as 15. The modes are the whole cell's, at the lower cutoff. Structures and charges are r²SCAN's. In, Ga and Zn count as bonded to O within 2.65, 2.35 and 2.5 Å, and to H within 2.45, 2.2 and 2.25. A bond to O is broken or made if it passes that by 0.15 Å on both sides. Coordinates are in Å from the O, the vacant site, the H or the middle of two H.", "film's_making": "The film is modelled by 6 cubic, periodic and stoichiometric cells of 168 atoms, with no surface and no hydrogen of their own. A learned potential cooled each from a melt, at 10 K/ps from 1,900 to 700 K, at no pressure. 2 more of this film's cells were dropped for beginning to crystallise. r²SCAN relaxed the cells to zero pressure, though a cube keeps a shear stress of about 1 GPa, and aged them: it put a vacancy (neutral, and +2) or a proton at each O, or a hydride beside each metal atom, relaxed, undid that and relaxed again, and kept any form that was over 0.04 eV lower with no O–O or metal–metal bond. A wider search can still find lower ones. A sputtered or ALD film isn't made so, and its structure may differ.", "known_errors": "At 34 sites r²SCAN's search was repeated with twice the effort and another seed. Of their 50 lowest barriers, 37 stayed within 0.05 eV. The rest moved by a median of 24%, and three several-fold, mostly as the defect began in another form. At the full cutoff and with opposite finite differences, 12 hops' r²SCAN prefactors moved by 0.08 of a decade (root mean square; 20%), but the harmonic approximation itself wasn't tested. Converged again in cells eight times as large, in r²SCAN at the lower cutoff, 61 barriers moved by 0.10 eV (root mean square; 12% of their mean), and most where the defect rearranges the film widely. Nine more had saddles whose filled level lay over r²SCAN's conduction edge or within 0.3 eV of it, and at least four of those ionised. Even with their electrons kept at the defect, the nine fell by 25% on average (17% in HSE06 at those structures), and two by over 75%. At the same structures, 31 r²SCAN barriers differed in VASP by 0.05 eV (root mean square; 6%). Against the RPA at the same structures, 36 barriers of defects with H were on average 12% lower in r²SCAN, and 7 to 8% in HSE06 and DD-PBE0, while HISS's scattered by 12%. For 24 of bare vacancies, the root mean square difference was 5% in HSE06 and DD-PBE0, 10% in r²SCAN and 14% in HISS.", "lab_check": "We found no measured barrier or rate that is known to be this defect's, so these values are unchecked. Models of films' anneals and transistors' drift that were built on like calculations have missed their tests against measurements.", "cell": {"atoms": "In32 Ga16 Zn24 O96", "side_Å": 12.93, "film's_density_g/cm³": 6.04}, "site": "cell 2, site 113 (In3), an O that was chosen at random, apart from its cell's others", "charges": [{"charge": "+1", "start": {"vacant_O_site_in_the_perfect_film": {"its_metals_(and_how_many_O_each_has)": "In at 2.05 Å (5 O), In at 2.10 Å (5 O), In at 2.11 Å (6 O)", "Bader_charge_e": -1.29, "electron's_potential_energy_over_the_mean_at_O_eV": 0.27}, "hydrogen_is": "H on metal", "hydrogen": [{"nearest_O_Å": 2.518, "its_metals": "In at 1.86 Å (4 O), In at 2.05 Å (5 O)", "Bader_charge_e": -0.47}]}, "search": "36 relaxations at neighbouring places, 15 NEBs and 18 saddles", "hops": [{"hop": "from H on metal to a hydroxyl", "saddles_on_the_way": 1, "H_moves_Å": [2.54], "film's_change": {"furthest_move": "O by 0.51 Å", "move_over_0.5_Å": "1 O"}, "saddle": {"its_unstable_mode_moves_most": "H", "hydrogen": [{"nearest_O_Å": 1.475, "its_metals": "In at 1.94 Å (4 O), In at 2.14 Å (5 O)", "Bader_charge_e": -0.04}], "atoms_within_3.5_Å_of_the_moving_H_xyz": "H 0.00 0.00 0.00; O 0.94 -0.87 0.74; In -1.31 1.27 -0.65; In -1.12 -1.66 0.75; Ga 1.65 -1.73 -0.75; O 0.77 2.47 -0.62; O 0.05 -2.41 -1.43; O 2.29 -0.47 -1.87; In 1.54 1.56 -2.43; O -2.09 2.36 0.91; O -1.51 -1.21 2.70; In 2.60 -0.46 2.17; O -3.19 -1.20 0.36; O 2.15 1.57 2.20; In -0.67 -1.22 -3.18", "imaginary_wavenumber_cm⁻¹": 1056}, "end": {"hydrogen_is": "a hydroxyl", "hydrogen": [{"nearest_O_Å": 1.029, "next_O_Å": 1.6, "between_those_O_Å": 2.63, "nearest_O's_metals": "Ga at 1.90 Å (4 O), In at 2.23 Å (5 O), In at 2.43 Å (4 O)", "Bader_charge_e": 0.62}], "trapped_electrons": {"of_the_highest_filled_level": "In with 4 O has 16% (and gains 0.57 e), In with 4 O has 16% (and gains 0.50 e)", "closest_of_those_metals": "In–In at 2.88 Å, against 3.44 in the perfect film"}}, "end_over_the_start_eV": {"r²SCAN": -0.74, "HSE06": -0.8, "DD-PBE0": -0.78, "HISS": -0.67, "HSE06, relaxed": -0.8}, "barrier_eV": {"r²SCAN": 1.01, "HSE06": 1.06, "DD-PBE0": 1.09, "HISS": 1.24, "HSE06, relaxed": 1.06}, "barrier's_range_across_methods": {"eV": 0.23, "percent_of_their_mean": 21}, "zero-point_change_eV": -0.05, "rates": {"100 °C": {"prefactor_THz": 55.0, "log10_of_the_rate_per_second": {"r²SCAN": 0.1, "HSE06": -0.6, "DD-PBE0": -1.0, "HISS": -3.0, "HSE06, relaxed": -0.6}, "range_in_decades": 3.2, "H's_rate_over_D's": 2.6}, "250 °C": {"prefactor_THz": 29.0, "log10_of_the_rate_per_second": {"r²SCAN": 3.8, "HSE06": 3.2, "DD-PBE0": 3.0, "HISS": 1.5, "HSE06, relaxed": 3.2}, "range_in_decades": 2.3, "H's_rate_over_D's": 1.9}, "400 °C": {"prefactor_THz": 22.0, "log10_of_the_rate_per_second": {"r²SCAN": 5.8, "HSE06": 5.4, "DD-PBE0": 5.2, "HISS": 4.1, "HSE06, relaxed": 5.4}, "range_in_decades": 1.8, "H's_rate_over_D's": 1.6}}}, {"hop": "from H on metal to a hydroxyl", "saddles_on_the_way": 1, "H_moves_Å": [2.52], "film's_change": {"furthest_move": "O by 0.41 Å"}, "saddle": {"its_unstable_mode_moves_most": "H", "hydrogen": [{"nearest_O_Å": 1.46, "its_metals": "In at 1.98 Å (4 O), In at 2.02 Å (5 O)", "Bader_charge_e": -0.09}], "atoms_within_3.5_Å_of_the_moving_H_xyz": "H 0.00 0.00 0.00; O -1.08 -0.85 0.49; In 0.89 1.71 -0.47; In 1.28 -1.26 0.92; Zn -1.42 -1.85 -1.15; O -0.83 1.88 -1.83; Ga -2.39 -0.07 1.55; O 0.04 2.70 1.13; O 0.70 -0.86 2.84; O -2.76 1.59 0.79; O -0.32 -1.77 -2.78; O 2.28 -2.03 -1.33; In -2.80 1.40 -1.47; O 3.28 -0.65 0.94; In 1.49 -0.87 -3.04", "imaginary_wavenumber_cm⁻¹": 1174}, "end": {"hydrogen_is": "a hydroxyl", "hydrogen": [{"nearest_O_Å": 0.973, "next_O_Å": 2.55, "between_those_O_Å": 2.84, "nearest_O's_metals": "Ga at 1.89 Å (4 O), Zn at 2.04 Å (4 O), In at 2.63 Å (4 O)", "Bader_charge_e": 0.55}], "trapped_electrons": {"of_the_highest_filled_level": "In with 4 O has 16% (and gains 0.63 e), In with 4 O has 13% (and gains 0.46 e)", "closest_of_those_metals": "In–In at 2.98 Å, against 3.44 in the perfect film"}}, "end_over_the_start_eV": {"r²SCAN": 0.06, "HSE06": -0.06, "DD-PBE0": -0.05, "HISS": 0.01, "HSE06, relaxed": -0.07}, "barrier_eV": {"r²SCAN": 1.06, "HSE06": 1.07, "DD-PBE0": 1.09, "HISS": 1.21, "HSE06, relaxed": 1.07}, "barrier's_range_across_methods": {"eV": 0.16, "percent_of_their_mean": 14}, "zero-point_change_eV": -0.04, "rates": {"100 °C": {"prefactor_THz": 56.0, "log10_of_the_rate_per_second": {"r²SCAN": -0.5, "HSE06": -0.7, "DD-PBE0": -1.0, "HISS": -2.6, "HSE06, relaxed": -0.7}, "range_in_decades": 2.1, "H's_rate_over_D's": 2.9}, "250 °C": {"prefactor_THz": 27.0, "log10_of_the_rate_per_second": {"r²SCAN": 3.2, "HSE06": 3.1, "DD-PBE0": 2.9, "HISS": 1.7, "HSE06, relaxed": 3.1}, "range_in_decades": 1.5, "H's_rate_over_D's": 1.9}, "400 °C": {"prefactor_THz": 21.0, "log10_of_the_rate_per_second": {"r²SCAN": 5.4, "HSE06": 5.3, "DD-PBE0": 5.1, "HISS": 4.2, "HSE06, relaxed": 5.3}, "range_in_decades": 1.2, "H's_rate_over_D's": 1.7}}}, {"hop": "H moves among the metals", "saddles_on_the_way": 1, "H_moves_Å": [3.1], "film's_change": {"furthest_move": "O by 1.41 Å", "move_over_0.5_Å": "4 O, 1 Ga, 2 In and 1 Zn", "bonds_broken": "2 In–O and 1 Zn–O", "bonds_made": "3 In–O, 2 Ga–O and 2 Zn–O"}, "saddle": {"its_unstable_mode_moves_most": "H", "hydrogen": [{"nearest_O_Å": 2.272, "its_metals": "In at 1.72 Å (3 O)", "Bader_charge_e": -0.31}], "atoms_within_3.5_Å_of_the_moving_H_xyz": "H 0.00 0.00 0.00; In 1.06 1.09 0.80; O 0.39 -2.15 -0.61; Ga 0.66 -1.83 1.25; O -1.57 1.86 0.10; Zn -1.76 1.00 -1.60; O -2.30 -0.79 -1.15; O 2.40 -0.64 1.37; O 0.07 -0.83 2.72; O 1.95 0.36 -2.08; Ga 1.62 -1.54 -1.82; Zn -2.37 -1.61 0.57; O 0.19 1.93 2.45; In -1.49 0.67 2.73; O -1.11 -2.97 1.26; O 2.79 2.05 0.26", "imaginary_wavenumber_cm⁻¹": 46}, "end": {"hydrogen_is": "H on metal", "hydrogen": [{"nearest_O_Å": 2.61, "its_metals": "In at 1.72 Å (3 O)", "Bader_charge_e": -0.31}]}, "end_over_the_start_eV": {"r²SCAN": 1.69, "HSE06": 1.62, "DD-PBE0": 1.62, "HISS": 1.66, "HSE06, relaxed": 1.61}, "barrier_eV": {"r²SCAN": 2.05, "HSE06": 2.06, "DD-PBE0": 2.07, "HISS": 2.25}, "barrier's_range_across_methods": {"eV": 0.2, "percent_of_their_mean": 10}, "zero-point_change_eV": -0.01, "rates": {"100 °C": {"prefactor_THz": 9.7, "log10_of_the_rate_per_second": {"r²SCAN": -14.7, "HSE06": -14.8, "DD-PBE0": -15.0, "HISS": -17.4}, "range_in_decades": 2.8, "H's_rate_over_D's": 0.9}, "250 °C": {"prefactor_THz": 11.0, "log10_of_the_rate_per_second": {"r²SCAN": -6.7, "HSE06": -6.8, "DD-PBE0": -6.9, "HISS": -8.7}, "range_in_decades": 2.0, "H's_rate_over_D's": 0.9}, "400 °C": {"prefactor_THz": 12.0, "log10_of_the_rate_per_second": {"r²SCAN": -2.3, "HSE06": -2.3, "DD-PBE0": -2.4, "HISS": -3.8}, "range_in_decades": 1.5, "H's_rate_over_D's": 0.9}}, "notes": ["At the saddle, a run in relaxed HSE06 failed."]}]}], "note_on_the_runs": "A run of rough relaxations has up to four, with the time of all and the steps of the longest.", "run_times": ["rough r²SCAN relaxations of a search, in our DFT code, 9 runs (168 atoms): 336 to 531 s each on 8 vCPUs (AMD EPYC).", "rough r²SCAN bands, with their saddles and descents, in our DFT code, 15 runs (168 atoms): 534 to 1,413 s each on 8 vCPUs (AMD EPYC).", "r²SCAN saddle search and single point, in our DFT code, 3 runs (168 atoms): 488 to 830 s each on 8 vCPUs (AMD EPYC, Intel Xeon).", "single points in HSE06, DD-PBE0, HISS, with the search for lower states, in our DFT code, 6 runs (168 atoms): 38 to 55 s each on one H200.", "HSE06 saddle search and single point, in our DFT code, 2 runs (168 atoms): 30 to 34 s each on one H200.", "r²SCAN relaxation and single point, in our DFT code, 3 runs (168 atoms): 257 to 321 s each on 8 vCPUs (AMD EPYC).", "HSE06 relaxation and single point, in our DFT code, 3 runs (168 atoms): 22 to 32 s each on one H200.", "the whole cell's rough r²SCAN force constants, by finite differences, in our DFT code (168 atoms): 215 s on one H100.", "the whole cell's rough r²SCAN force constants, by finite differences, in our DFT code, 3 runs (168 atoms): 170 to 209 s each on one H200."]}